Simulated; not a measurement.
{"film": "amorphous Sn–Zn oxide (Sn:Zn = 1:1)", "defect": "one H in an oxygen vacancy", "series": "Single H atoms in oxygen vacancies in amorphous Sn–Zn oxide (Sn:Zn = 1:1), from site to site", "method": "Plane-wave PAW DFT in our DFT code, at the one k-point (¼, ¼, ¼) and at the film's own fixed lattice. r²SCAN found the structures, with the middle of a smooth cutoff at 330 eV in the searches and then at 540 eV. HSE06, DD-PBE0 and HISS are single points at those structures, at 510 eV. DD-PBE0 has 1/ε∞ = 0.263 of exact exchange, by the film's calculated ε∞, and HISS is a double range-separated hybrid. An even number of electrons was relaxed without spin, and then tested for a lower magnetic state in r²SCAN, but in the hybrids only at saddles with a narrow gap. \"HSE06, relaxed\" is no single point, but has each structure converged again in HSE06. At each charge DFT relaxed starting structures about the site, and for a full shell that stayed there a learned potential proposed more. The lowest form at the site was taken, which needn't be the lowest in the cell. Where hops were searched, it then settled, step by step, into any lower minimum that it reaches with its electrons kept, either over less than 0.2 eV or, if that minimum is no hop away, by a way no higher than its lowest hop. Values are for the settled form unless they say otherwise. Only forms with the H on metal were searched, and a hydroxyl beside trapped electrons may lie lower, as one did by 1.1 eV in r²SCAN in a cell of amorphous SnO₂. Further electrons count as the defect's if a metal within 4.2 Å of the H has a good share of them, so their trap may be a new bond beside it. Some starts at −1 moved metals, an O or the H by 1 to 3 Å to make room for one, and how fast such a form arises is unknown. The learned potential followed up only the first round of those starts, and only where that gave a new or lower form. A hop moves an O or H by over 1.5 Å to another site, or changes what an H is bonded to. It keeps any trapped electrons at every minimum and saddle on its way, and in r²SCAN has a barrier back of at least 0.15 eV. Its barrier is r²SCAN's highest saddle over the start, with no zero-point energy or correction for images. Where it has several, those within 0.1 eV of that one were tested too, and some lower ones, as where its prefactor is large. Its rate adds the waiting time over any of them that lengthens the wait by a quarter or more in some method. An untested one may still be the slowest. A rate is along that one way, and counts no time in any minimum but the start. A hop's end may fall further. A single hop may be undone, so these aren't the activation energies of diffusion. Climbing-image nudged elastic bands (NEBs) ran towards the likeliest neighbouring minima. A saddle was sought at each hump, and any that converged was relaxed down both sides, until saddles, or NEBs with no hump, joined the two ends, or a few rounds had run. The lowest hops found are given, with each sort of end in turn. Rates are from harmonic transition-state theory with quantum modes and no thermal expansion, times Skodje and Truhlar's tunnelling factor for a parabolic barrier. A prefactor is one saddle's rate divided by exp(−barrier/kT), so it includes the zero-point energy, which the barrier leaves out. Every method's rate has r²SCAN's prefactor, in which any other mode within 15 cm⁻¹ of zero counts as 15. The modes are the whole cell's, at the lower cutoff. Structures and charges are r²SCAN's. A metal counts as bonded to O and to H within 2.6 and 2.35 Å for Sn and 2.5 and 2.25 Å for Zn. A bond to O is broken or made if it passes that by 0.15 Å on both sides. Coordinates are in Å from the O, the vacant site, the H or the middle of two H.", "film's_making": "The film is modelled by 6 cubic and periodic cells of 155 atoms, with no surface and no hydrogen of their own. They're fully oxidised (Sn at +4, Zn at +2), so no cation dopes them, and they have no carriers. A learned potential cooled each from a melt, at 30 K/ps from 1,900 to 700 K, at no pressure. Its cations began mixed at random, and cells so small can't show whether they would separate. r²SCAN relaxed the cells to zero pressure, though a cube keeps a shear stress, mostly of 1 to 2 GPa, and aged them: it put a vacancy (neutral, and +2) or a proton at each O, or a hydride beside each metal atom, relaxed, undid that and relaxed again, and kept forms that were over 0.04 eV lower with no O–O or metal–metal bond. A wider search can still find lower ones. A sputtered or ALD film isn't made so, and its structure may differ.", "known_errors": "A random sample of defects was repeated, across some tens of amorphous oxides of In or Sn with various other cations. At the same structures, 55 r²SCAN barriers differed in VASP by 0.04 eV (root mean square; 5% of their mean). Against the RPA at the same structures, 227 barriers differed by 14% of their mean in r²SCAN, 8% in HSE06, 7% in DD-PBE0 and 18% in HISS (root mean squares). On average r²SCAN's were 7% lower, and HISS's 7% higher. The following tests are of the same methods in amorphous In–Ga–Zn oxides, and not in this film. At 34 sites r²SCAN's search was repeated with twice the effort and another seed. Of their 50 lowest barriers, 37 stayed within 0.05 eV. The rest moved by a median of 24%, and three several-fold, mostly as the defect began in another form. At the full cutoff and with opposite finite differences, 12 hops' r²SCAN prefactors moved by 0.08 of a decade (root mean square; 20%), but the harmonic approximation itself wasn't tested. Converged again in cells eight times as large, in r²SCAN at the lower cutoff, 61 barriers moved by 0.10 eV (root mean square; 12% of their mean), and most where the defect rearranges the film widely. Nine more had saddles whose filled level lay over r²SCAN's conduction edge or within 0.3 eV of it, and at least four of those ionised. Even with their electrons kept at the defect, the nine fell by 25% on average (17% in HSE06 at those structures), and two by over 75%.", "lab_check": "Nothing that this method gives for defects in this film has been checked against measurements. Against six measured amorphous oxides with Sn or Mg, HSE06's gaps were on average 31% too narrow, and HISS's and DD-PBE0's 12 and 15% off (root mean squares). What follows is of the same method in oxides of In, Ga and Zn alone. We found no measured barrier or rate that is known to be this defect's, so these values are unchecked. Models of films' anneals and transistors' drift that were built on like calculations have missed their tests against measurements.", "cell": {"atoms": "Sn31 Zn31 O93", "side_Å": 12.52, "film's_density_g/cm³": 6.2}, "site": "cell 5, site 96 (Sn2Zn), an O that was chosen at random, apart from its cell's others", "charges": [{"charge": "+1", "start": {"vacant_O_site_in_the_perfect_film": {"its_metals_(and_how_many_O_each_has)": "Sn at 1.97 Å (5 O), Zn at 2.02 Å (4 O), Sn at 2.09 Å (6 O)", "Bader_charge_e": -1.26, "electron's_potential_energy_over_the_mean_at_O_eV": -0.49}, "hydrogen_is": "H on metal", "hydrogen": [{"nearest_O_Å": 2.455, "its_metals": "Sn at 1.72 Å (4 O)", "Bader_charge_e": -0.32}]}, "search": "36 relaxations at neighbouring places, 21 NEBs and 24 saddles", "hops": [{"hop": "from H on metal to a hydroxyl", "saddles_on_the_way": 1, "H_moves_Å": [2.62], "film's_change": {"furthest_move": "O by 0.57 Å", "move_over_0.5_Å": "1 O and 1 Zn", "bonds_broken": "2 Sn–O"}, "saddle": {"its_unstable_mode_moves_most": "H", "hydrogen": [{"nearest_O_Å": 1.669, "its_metals": "Sn at 1.81 Å (4 O)", "Bader_charge_e": -0.12}], "atoms_within_3.5_Å_of_the_moving_H_xyz": "H 0.00 0.00 0.00; O -0.69 0.38 1.47; Sn 0.82 -1.56 -0.39; Sn -1.89 -0.39 -1.69; Zn -1.21 -1.42 2.02; O 2.15 -1.32 1.11; O -1.27 -2.24 -1.03; Zn 1.23 2.49 0.14; Zn -1.66 2.03 0.94; O -2.87 0.61 -0.24; O 0.08 -2.71 1.21; O -0.92 1.16 -2.63; Zn 0.26 1.06 3.02; O -0.55 3.20 -0.25; O 1.65 2.18 2.17", "imaginary_wavenumber_cm⁻¹": 880}, "end": {"hydrogen_is": "a hydroxyl", "hydrogen": [{"nearest_O_Å": 0.973, "next_O_Å": 2.23, "between_those_O_Å": 3.11, "nearest_O's_metals": "Zn at 2.04 Å (4 O), Zn at 2.09 Å (5 O), Zn at 2.18 Å (5 O)", "Bader_charge_e": 0.57}], "trapped_electrons": {"in_a_bond_or_lone_pair_whose_level_is_mixed_with_r²SCAN's_highest_valence_state,_or_lies_under_it": "Sn with 3 O (and gains 0.97 e)"}}, "end_over_the_start_eV": {"r²SCAN": -1.15, "HSE06": -1.14, "DD-PBE0": -1.13, "HISS": -1.0, "HSE06, relaxed": -1.14}, "barrier_eV": {"r²SCAN": 0.54, "HSE06": 0.59, "DD-PBE0": 0.6, "HISS": 0.7, "HSE06, relaxed": 0.59}, "barrier's_range_across_methods": {"eV": 0.17, "percent_of_their_mean": 28}, "zero-point_change_eV": -0.05, "rates": {"100 °C": {"prefactor_THz": 41.0, "log10_of_the_rate_per_second": {"r²SCAN": 6.4, "HSE06": 5.6, "DD-PBE0": 5.4, "HISS": 4.1, "HSE06, relaxed": 5.6}, "range_in_decades": 2.3, "H's_rate_over_D's": 2.3}, "250 °C": {"prefactor_THz": 23.0, "log10_of_the_rate_per_second": {"r²SCAN": 8.2, "HSE06": 7.7, "DD-PBE0": 7.5, "HISS": 6.6, "HSE06, relaxed": 7.7}, "range_in_decades": 1.6, "H's_rate_over_D's": 1.8}, "400 °C": {"prefactor_THz": 18.0, "log10_of_the_rate_per_second": {"r²SCAN": 9.3, "HSE06": 8.8, "DD-PBE0": 8.7, "HISS": 8.0, "HSE06, relaxed": 8.8}, "range_in_decades": 1.3, "H's_rate_over_D's": 1.6}}}, {"hop": "from H on metal to a hydroxyl", "saddles_on_the_way": 1, "H_moves_Å": [1.6], "film's_change": {"furthest_move": "O by 0.76 Å", "move_over_0.5_Å": "1 O", "bonds_broken": "2 Sn–O"}, "saddle": {"its_unstable_mode_moves_most": "H", "hydrogen": [{"nearest_O_Å": 1.49, "its_metals": "Sn at 1.96 Å (4 O), Sn at 2.33 Å (5 O)", "Bader_charge_e": 0.06}], "atoms_within_3.5_Å_of_the_moving_H_xyz": "H 0.00 0.00 0.00; O -0.91 0.82 -0.85; Sn 0.63 -1.48 1.13; Sn -2.23 -0.65 -0.11; Zn -0.59 -0.07 -2.70; O 1.22 2.67 -0.36; O -1.63 -2.45 0.55; O -1.73 -1.51 -1.94; O -0.85 0.22 2.94; Zn 1.00 2.37 1.71; O 3.12 -0.54 0.12; Sn -0.64 3.03 -1.17; O 1.57 -2.96 0.04; O -0.79 3.06 1.24; O -3.14 0.45 1.30", "imaginary_wavenumber_cm⁻¹": 1067}, "end": {"hydrogen_is": "a hydroxyl", "hydrogen": [{"nearest_O_Å": 0.978, "next_O_Å": 2.05, "between_those_O_Å": 2.67, "nearest_O's_metals": "Zn at 2.12 Å (4 O), Sn at 2.16 Å (5 O), Sn at 2.47 Å (5 O)", "Bader_charge_e": 0.59}], "trapped_electrons": {"in_a_bond_or_lone_pair_whose_level_is_mixed_with_r²SCAN's_highest_valence_state,_or_lies_under_it": "Sn with 3 O (and gains 0.92 e)"}}, "end_over_the_start_eV": {"r²SCAN": -0.82, "HSE06": -0.85, "DD-PBE0": -0.84, "HISS": -0.78, "HSE06, relaxed": -0.85}, "barrier_eV": {"r²SCAN": 0.56, "HSE06": 0.65, "DD-PBE0": 0.68, "HISS": 0.89, "HSE06, relaxed": 0.65}, "barrier's_range_across_methods": {"eV": 0.33, "percent_of_their_mean": 48}, "zero-point_change_eV": -0.1, "rates": {"100 °C": {"prefactor_THz": 810.0, "log10_of_the_rate_per_second": {"r²SCAN": 7.3, "HSE06": 6.1, "DD-PBE0": 5.8, "HISS": 2.9, "HSE06, relaxed": 6.2}, "range_in_decades": 4.5, "H's_rate_over_D's": 3.0}, "250 °C": {"prefactor_THz": 300.0, "log10_of_the_rate_per_second": {"r²SCAN": 9.1, "HSE06": 8.2, "DD-PBE0": 7.9, "HISS": 5.9, "HSE06, relaxed": 8.2}, "range_in_decades": 3.2, "H's_rate_over_D's": 2.1}, "400 °C": {"prefactor_THz": 200.0, "log10_of_the_rate_per_second": {"r²SCAN": 10.1, "HSE06": 9.4, "DD-PBE0": 9.2, "HISS": 7.6, "HSE06, relaxed": 9.5}, "range_in_decades": 2.5, "H's_rate_over_D's": 1.8}}}, {"hop": "from H on metal to a hydroxyl", "saddles_on_the_way": 1, "H_moves_Å": [2.17], "film's_change": {"furthest_move": "O by 0.53 Å", "move_over_0.5_Å": "1 O", "bonds_broken": "1 Sn–O"}, "saddle": {"its_unstable_mode_moves_most": "H", "hydrogen": [{"nearest_O_Å": 1.519, "its_metals": "Sn at 1.85 Å (4 O)", "Bader_charge_e": 0.04}], "atoms_within_3.5_Å_of_the_moving_H_xyz": "H 0.00 0.00 0.00; O 1.51 -0.13 -0.15; Sn -1.01 -1.21 0.97; O 0.01 -2.68 -0.17; O 0.30 -1.06 2.54; Zn 2.01 -0.48 1.87; Zn -0.56 2.63 1.39; Sn 1.99 -2.25 -0.73; O -0.36 3.02 -0.68; O -2.69 1.37 -1.37; Sn 3.03 0.77 -1.12", "imaginary_wavenumber_cm⁻¹": 1072}, "end": {"hydrogen_is": "a hydroxyl", "hydrogen": [{"nearest_O_Å": 0.973, "next_O_Å": 2.57, "between_those_O_Å": 3.5, "nearest_O's_metals": "Sn at 2.04 Å (5 O), Zn at 2.30 Å (4 O), Sn at 2.60 Å (6 O)", "Bader_charge_e": 0.6}], "trapped_electrons": {"of_the_highest_filled_level": "Sn with 3 O has 18% (and gains 0.96 e)"}}, "end_over_the_start_eV": {"r²SCAN": -0.91, "HSE06": -0.91, "DD-PBE0": -0.9, "HISS": -0.81, "HSE06, relaxed": -0.9}, "barrier_eV": {"r²SCAN": 0.65, "HSE06": 0.73, "DD-PBE0": 0.76, "HISS": 0.94, "HSE06, relaxed": 0.73}, "barrier's_range_across_methods": {"eV": 0.29, "percent_of_their_mean": 38}, "zero-point_change_eV": -0.08, "rates": {"100 °C": {"prefactor_THz": 180.0, "log10_of_the_rate_per_second": {"r²SCAN": 5.4, "HSE06": 4.3, "DD-PBE0": 4.0, "HISS": 1.6, "HSE06, relaxed": 4.4}, "range_in_decades": 3.9, "H's_rate_over_D's": 2.8}, "250 °C": {"prefactor_THz": 76.0, "log10_of_the_rate_per_second": {"r²SCAN": 7.6, "HSE06": 6.8, "DD-PBE0": 6.5, "HISS": 4.8, "HSE06, relaxed": 6.9}, "range_in_decades": 2.8, "H's_rate_over_D's": 2.0}, "400 °C": {"prefactor_THz": 53.0, "log10_of_the_rate_per_second": {"r²SCAN": 8.8, "HSE06": 8.2, "DD-PBE0": 8.0, "HISS": 6.7, "HSE06, relaxed": 8.3}, "range_in_decades": 2.1, "H's_rate_over_D's": 1.7}}}]}], "note_on_the_runs": "A run of rough relaxations has up to four, with the time of all and the steps of the longest.", "run_times": ["rough r²SCAN relaxations of a search, in our DFT code, 9 runs (155 atoms): 427 to 2,344 s each on 4 vCPUs (AMD EPYC, Intel Xeon).", "rough r²SCAN bands, with their saddles and descents, in our DFT code, 21 runs (155 atoms): 502 to 5,657 s each on 4 vCPUs (AMD EPYC, Intel Xeon).", "r²SCAN saddle search and single point, in our DFT code, 3 runs (155 atoms): 415 to 591 s each on 8 vCPUs (Intel Xeon).", "single points in HSE06, DD-PBE0, HISS, with the search for lower states, in our DFT code, 6 runs (155 atoms): 37 to 52 s each on one H100.", "HSE06 saddle search and single point, in our DFT code, 3 runs (155 atoms): 29 to 41 s each on one H100.", "r²SCAN relaxation and single point, in our DFT code, 3 runs (155 atoms): 170 to 494 s each on 8 vCPUs (AMD EPYC, Intel Xeon).", "HSE06 relaxation and single point, in our DFT code, 3 runs (155 atoms): 22 to 25 s each on one H100.", "the whole cell's rough r²SCAN force constants, by finite differences, in our DFT code, 4 runs (155 atoms): 140 to 151 s each on one H100."]}